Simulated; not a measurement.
{"series": "Adsorption of the methylaluminium chlorides on fluorinated MgO(111), with 13.1 bridging F per nm²", "what_changes": "the number of Cl", "about": "These values are gathered from the members' own records, and the series may have further members that aren't given here. A pair of members is compared in the methods that have both. The methods disagree on it if two put it in opposite orders, each by more than any stated margin, and it's otherwise too close to tell if one is within that margin. Signs are counted likewise. A percentage is null where the mean size is within the margin. Agreement between methods doesn't show that they're right.", "quantities": [{"quantity": "adsorption energy, in eV", "methods_and_checks": ["Plane-wave PAW DFT, with one adsorbate in a periodic slab's cell. A learned potential proposed the poses, r²SCAN+rVV10 relaxed the best, and the other functionals took its lowest structure, which they relaxed again on metals and left as it was elsewhere, so another form may be lower in them. Each value is for the lowest structure found in which the adsorbate stays whole, counted from the clean slab and the free adsorbate, and is negative for binding. A member that reacted in every start, or in effect in its lowest structure, is missing. Reactions weren't searched for and no barrier was calculated, so a member with no remark on a lower product may be only metastable too. Members can also differ in their cell, as each one's coverage shows, and unlike surfaces in their slab's thickness and in how fully they're ended."], "members": [{"member": "AlMe3", "note": "1.1 per nm²; Al partly bonded to the surface's F at 2.47 Å; counted from the monomer, though its vapour can be largely dimers; its class is unchecked against measurements", "r²SCAN+rVV10": -0.46, "rev-vdW-DF2": -0.35, "RPBE-D3": -0.52, "HSE06-D3": -0.64, "ωB97M-V": -0.47}, {"member": "AlMe2Cl", "note": "1.1 per nm²; Al partly bonded to the surface's F at 2.35 Å; counted from the monomer, though its vapour can be largely dimers; its class is unchecked against measurements", "r²SCAN+rVV10": -0.48, "rev-vdW-DF2": -0.35, "RPBE-D3": -0.51, "HSE06-D3": -0.68, "ωB97M-V": -0.49}, {"member": "AlCl3", "note": "1.1 per nm²; Al bonded to the surface's F at 2.03 Å; counted from the monomer, though its vapour can be largely dimers; its class is unchecked against measurements", "r²SCAN+rVV10": -0.62, "rev-vdW-DF2": -0.42, "RPBE-D3": -0.57, "HSE06-D3": -0.84, "ωB97M-V": -0.62}], "agreement": {"margin": 0.05, "all methods": {"on_each_member's_sign": {"agree": 3, "disagree": 0}, "on_each_pair's_order": {"agree": 1, "disagree": 0, "too_close_to_tell": 2}}, "rev-vdW-DF2 against r²SCAN+rVV10": {"on_each_member's_sign": {"agree": 3, "disagree": 0}, "on_each_pair's_order": {"agree": 2, "disagree": 0, "too_close_to_tell": 1}, "mean_difference": 0.147, "mean_absolute_difference_as_percent_of_the_mean_size": 28.2, "mean_absolute_difference_in_changes_between_members_as_percent_of_their_mean_size": 56.2}, "RPBE-D3 against r²SCAN+rVV10": {"on_each_member's_sign": {"agree": 3, "disagree": 0}, "on_each_pair's_order": {"agree": 1, "disagree": 0, "too_close_to_tell": 2}, "mean_difference": -0.0133, "mean_absolute_difference_as_percent_of_the_mean_size": 9.0, "mean_absolute_difference_in_changes_between_members_as_percent_of_their_mean_size": 68.8}, "HSE06-D3 against r²SCAN+rVV10": {"on_each_member's_sign": {"agree": 3, "disagree": 0}, "on_each_pair's_order": {"agree": 2, "disagree": 0, "too_close_to_tell": 1}, "mean_difference": -0.2, "mean_absolute_difference_as_percent_of_the_mean_size": 38.5, "mean_absolute_difference_in_changes_between_members_as_percent_of_their_mean_size": 25.0}, "ωB97M-V against r²SCAN+rVV10": {"on_each_member's_sign": {"agree": 3, "disagree": 0}, "on_each_pair's_order": {"agree": 2, "disagree": 0, "too_close_to_tell": 1}, "mean_difference": -0.00667, "mean_absolute_difference_as_percent_of_the_mean_size": 1.3, "mean_absolute_difference_in_changes_between_members_as_percent_of_their_mean_size": 6.3}}}]}